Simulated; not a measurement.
{"title": "Ordered monolayers of R–SH (R = octyl) on bare MgO(100)", "method": "Plane-wave PAW DFT in VASP 6.6.1, at 0 K with no vibrations. rev-vdW-DF2 relaxed the structures, and r²SCAN+rVV10, optB88-vdW and BEEF-vdW are single points on those. The three vdW-DFs use VASP's recommended PAW datasets at 500 eV, and r²SCAN+rVV10 harder ones at 600 eV. The single points have real-space projectors, a dipole correction and on a metal a finer mesh of k-points than the relaxations. Smearing is Gaussian, of 0.15 eV on a metal and otherwise 0.03, and energies are extrapolated to none. At each density, rigid molecules with extended chains were packed from random starts, the learned potential PET-MAD-S with D3 relaxed and varied the best of those, and DFT relaxed the lowest few. The free molecule is the lowest of up to four conformers, with its chain extended. A second search on the potential began from the lowest arrangements of the heads and their protons that it had found with ethyl tails.", "known_errors": "This kind of calculation missed our marks against measured monolayers, each of which was compared at its measured density, or else at the one with the lowest energy per molecule. For 33 layers the change of work function was off by 0.5 to 0.6 eV (69 to 87%, by the functional), mostly too negative, which is about as poor as guessing one value. Only 8 of those were measured from a clean face, and there rev-vdW-DF2 was off by 0.4 eV (56%). The tilts of 22 were off by 23° (109%), mostly too large. The thicknesses of 13 were off by 18%, and the densities of 18 by 19%, both mostly too small. The energies are unchecked. A second, harder search of 55 random layers found a packing over 0.1 eV lower for 3 of them, by up to 0.3 eV (16%). It moved their changes of work function, which depend strongly on the packing, by about 0.14 eV (12%) on average, and by up to 1.6 eV. Finer k-points moved 16 layers' energies by at most 0.02 eV (0.3% on average). The layer is a perfect crystal with at most three molecules in its cell, on a flat face. So small a cell can space the heads unevenly, which overstates a layer's crowding. A real layer has disordered chains, domains and pinholes, and may rebuild the face, as thiolates do on Cu, Ag and Au by binding adatoms. The search started from the stated form of the head, with acidic protons free to move, so another form may be lower. No barrier to forming the layer, or to its falling apart, was calculated. The energies leave out the entropy that a gas loses on binding, and any solvent, so they don't by themselves say which density forms. ", "face": {"name": "bare MgO(100)", "made": "The slab was cut from the bulk crystal, with 3 planes, of which the lowest is held. Its back is bare and relaxed. It keeps the lattice constants of r²SCAN+rVV10, and was relaxed again in each layer's own cell."}, "molecule": {"formula": "C₈H₁₈S", "smiles": "SCCCCCCCC", "R": "octyl"}, "equation": "R–SH → RS* + H*", "notation": "* marks what is on the face, and a negative energy is downhill from the clean face and the gas. The H* is on one of the face's anions. A tilt is from the face's normal, and the thickness runs from the clean face's highest atom to each molecule's highest, both other than H, and is averaged over the cell's molecules. The change of work function is that of the vacuum level over the face, against that under the slab. It leaves out band bending.", "layers": [{"molecules_per_nm²": 4.55, "area_per_molecule_Å²": 22.0, "molecules_in_the_cell": 2, "k_points": "3×3", "energy_of_the_equation_per_molecule_eV": {"rev-vdW-DF2": -1.17, "r²SCAN+rVV10": -1.26, "optB88-vdW": -1.5, "BEEF-vdW": -0.82}, "energy_per_area_in_rev-vdW-DF2_eV_per_nm²": -5.3, "change_of_work_function_eV": {"rev-vdW-DF2": 0.69, "r²SCAN+rVV10": 0.74, "optB88-vdW": 0.7, "BEEF-vdW": 0.76}, "tilt_of_each_tail_degrees": [36, 36], "thickness_Å": 10.9, "gauche_bonds_within_the_cell's_tails": 0, "each_molecule's_bonds_to_the_face_Å": ["S–Mg 2.66", "S–Mg 2.72"], "packings_relaxed_with_the_potential": 422, "DFT's_other_packings_above_it_eV_per_molecule": [0.07, 0.17], "notes_on_the_results": {"doubts": ["Protons moved as it relaxed. In each cell the molecules have given 1 to the face, where by the equation they give 2. The values are of the relaxed structure."]}}, {"molecules_per_nm²": 3.79, "area_per_molecule_Å²": 26.4, "molecules_in_the_cell": 1, "k_points": "3×4", "energy_of_the_equation_per_molecule_eV": {"rev-vdW-DF2": -1.07, "r²SCAN+rVV10": -1.11, "optB88-vdW": -1.41, "BEEF-vdW": -0.84}, "energy_per_area_in_rev-vdW-DF2_eV_per_nm²": -4.1, "change_of_work_function_eV": {"rev-vdW-DF2": -0.96, "r²SCAN+rVV10": -1.01, "optB88-vdW": -0.97, "BEEF-vdW": -0.96}, "tilt_of_each_tail_degrees": [48], "thickness_Å": 9.7, "gauche_bonds_within_the_cell's_tails": 0, "each_molecule's_bonds_to_the_face_Å": ["S–Mg 2.83"], "packings_relaxed_with_the_potential": 191, "DFT's_other_packings_above_it_eV_per_molecule": [0.01, 0.01], "doubts": ["Some of these results are doubtful; see the notes after them."], "notes_on_the_results": {"doubts": ["Protons moved as it relaxed. In each cell the molecules have given none to the face, where by the equation they give 1. The values are of the relaxed structure."]}}, {"molecules_per_nm²": 3.25, "area_per_molecule_Å²": 30.8, "molecules_in_the_cell": 2, "k_points": "2×3", "energy_of_the_equation_per_molecule_eV": {"rev-vdW-DF2": -1.13, "r²SCAN+rVV10": -1.23, "optB88-vdW": -1.43, "BEEF-vdW": -0.82}, "energy_per_area_in_rev-vdW-DF2_eV_per_nm²": -3.7, "change_of_work_function_eV": {"rev-vdW-DF2": 0.86, "r²SCAN+rVV10": 0.92, "optB88-vdW": 0.86, "BEEF-vdW": 0.91}, "tilt_of_each_tail_degrees": [56, 54], "thickness_Å": 8.5, "gauche_bonds_within_the_cell's_tails": 0, "each_molecule's_bonds_to_the_face_Å": ["S–Mg 2.74", "S–Mg 2.62"], "packings_relaxed_with_the_potential": 393, "DFT's_other_packings_above_it_eV_per_molecule": [0.01, 0.1], "notes_on_the_results": {"doubts": ["Protons moved as it relaxed. In each cell the molecules have given 1 to the face, where by the equation they give 2. The values are of the relaxed structure."]}}], "between_the_densities": {"molecules_per_nm²_with_the_lowest_energy_per_molecule": {"rev-vdW-DF2": 4.55, "r²SCAN+rVV10": 4.55, "optB88-vdW": 4.55, "BEEF-vdW": 3.79}, "one_density_is_within_0.05_eV_of_the_lowest_in_every_method": true, "energy_of_each_added_molecule_eV": {"from 3.25 to 3.79 per nm²": {"rev-vdW-DF2": -0.7, "r²SCAN+rVV10": -0.4, "optB88-vdW": -1.3, "BEEF-vdW": -1.0}, "from 3.79 to 4.55 per nm²": {"rev-vdW-DF2": -1.7, "r²SCAN+rVV10": -2.0, "optB88-vdW": -1.9, "BEEF-vdW": -0.7}}, "note": "An added molecule's energy is a small difference between two layers, which magnifies their errors several times."}, "structure_of_one_layer": {"molecules_per_nm²": 4.55, "cell_Å": [[-5.933, 2.966, 0.0], [-2.966, -5.933, 0.0], [0.0, 0.0, 36.0]], "atoms_Å": ["Mg -5.95 -0.01 1.04 held", "O -4.47 -1.49 1.00 held", "Mg -4.48 -1.49 3.15", "O -5.96 -0.01 3.15", "Mg -5.89 0.04 5.24", "O -4.49 -1.48 5.24", "Mg -0.02 -0.01 1.04 held", "O -4.47 1.48 1.00 held", "Mg -4.45 1.48 3.16", "O -0.01 -0.00 3.15", "Mg -0.08 -0.05 5.23", "O -4.47 1.51 5.28", "Mg -2.98 -0.01 1.04 held", "O -1.50 -1.49 1.00 held", "Mg -1.51 -1.49 3.14", "O -2.98 -0.01 3.15", "Mg -2.98 -0.02 5.37", "O -1.50 -1.53 5.26", "Mg -5.95 -2.97 1.04 held", "O -4.47 -4.46 1.00 held", "Mg -4.48 -4.46 3.15", "O -5.96 -2.96 3.17", "Mg -5.88 -3.05 5.41", "O -4.43 -4.47 5.27", "Mg -2.98 -2.97 1.04 held", "O -7.43 -1.49 1.00 held", "Mg -7.43 -1.50 3.10", "O -2.98 -2.99 3.14", "Mg -3.04 -2.91 5.22", "O -7.51 -1.44 5.32", "S -0.35 -5.07 7.87", "C -1.79 -5.92 8.64", "C -1.46 -6.42 10.04", "C -2.54 -7.32 10.64", "C -2.17 -7.84 12.03", "C -3.23 -8.74 12.65", "C -2.87 -9.24 14.05", "C -3.96 -10.10 14.69", "C -3.63 -10.55 16.11", "H -2.08 -6.77 8.00", "H -2.65 -5.23 8.68", "H -1.28 -5.55 10.71", "H -0.50 -6.97 10.01", "H -2.73 -8.18 9.97", "H -3.49 -6.76 10.70", "H -1.98 -6.98 12.71", "H -1.21 -8.39 11.97", "H -4.19 -8.20 12.69", "H -3.40 -9.61 11.99", "H -1.92 -9.82 14.01", "H -2.66 -8.37 14.71", "H -4.14 -10.98 14.04", "H -4.91 -9.53 14.69", "H -3.50 -9.69 16.78", "H -4.42 -11.19 16.53", "H -2.69 -11.13 16.13", "S -2.74 -0.10 8.07", "C -2.87 -1.82 8.69", "C -3.42 -1.84 10.11", "C -3.53 -3.25 10.69", "C -4.15 -3.25 12.09", "C -4.24 -4.63 12.72", "C -4.84 -4.62 14.13", "C -4.85 -6.00 14.79", "C -5.43 -5.99 16.20", "H -1.85 -2.24 8.63", "H -3.54 -2.39 8.02", "H -4.42 -1.38 10.11", "H -2.77 -1.22 10.76", "H -2.53 -3.72 10.73", "H -4.14 -3.88 10.01", "H -5.16 -2.80 12.04", "H -3.56 -2.58 12.75", "H -4.84 -5.30 12.07", "H -3.23 -5.08 12.76", "H -4.27 -3.92 14.77", "H -5.87 -4.23 14.09", "H -3.81 -6.39 14.82", "H -5.42 -6.70 14.16", "H -6.47 -5.62 16.20", "H -5.43 -6.99 16.65", "H -4.85 -5.32 16.87", "H -7.22 -1.56 6.34", "H -4.03 0.23 8.34"]}, "run_times": ["rev-vdW-DF2 relaxation of a molecule in VASP, with the learned potential PET-MAD-S choosing the steps, 2 runs (27 atoms): 268 to 273 s each on 32 vCPUs (AMD EPYC).", "single points of a molecule in VASP, in rev-vdW-DF2, optB88-vdW, BEEF-vdW (27 atoms): 271 s on 32 vCPUs (AMD EPYC).", "single points of a molecule in VASP, in r²SCAN+rVV10 (27 atoms): 659 s on 32 vCPUs (AMD EPYC).", "search over packings with the learned potential PET-MAD-S and D3, 12 runs (48 to 96 atoms): 258 to 768 s each on 32 vCPUs (AMD EPYC, Intel Xeon).", "rev-vdW-DF2 relaxation in VASP, with the learned potential PET-MAD-S choosing the steps, 6 runs (84 to 96 atoms): 213 to 576 s each on 32 vCPUs (AMD EPYC, Intel Xeon).", "rev-vdW-DF2 relaxation in VASP, with the learned potential PET-MAD-S choosing the steps, 10 runs (18 to 45 atoms): 182 to 590 s each on 16 vCPUs (AMD EPYC).", "single points in VASP, in rev-vdW-DF2, optB88-vdW, BEEF-vdW, 2 runs (84 to 96 atoms): 269 to 328 s each on 32 vCPUs (AMD EPYC).", "single points in VASP, in r²SCAN+rVV10, 6 runs (18 to 96 atoms): 158 to 454 s each on 32 vCPUs (AMD EPYC, Intel Xeon).", "single points in VASP, in rev-vdW-DF2, with spin, 2 runs (84 to 96 atoms): 300 to 308 s each on 32 vCPUs (AMD EPYC).", "single points in VASP, in rev-vdW-DF2, optB88-vdW, BEEF-vdW, 4 runs (18 to 45 atoms): 489 to 1,028 s each on 16 vCPUs (AMD EPYC).", "search over packings with the learned potential PET-MAD-S and D3, 6 runs (27 to 45 atoms): 100 to 259 s each on 16 vCPUs (AMD EPYC, Intel Xeon).", "single points in VASP, in rev-vdW-DF2, with spin (45 atoms): 563 s on 16 vCPUs (AMD EPYC)."]}